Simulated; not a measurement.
{"formula": "CaLaF5", "space_group": "C2/c", "property": "elastic stiffness", "method": {"name": "r²SCAN, from the stresses under small strains with the atoms relaxed, at 0 K", "program": "dft", "known_error": "In our tests of r²SCAN on semiconductors and insulators without moments, the bulk modulus was typically 6% from the measured one (167 crystals), and the shear modulus 4%, mostly too high (57)."}, "notes": ["The remaining notes are on the crystal's structure and ground state.", "The gap of a halide in r²SCAN is typically 25 to 35% too narrow, by our tests."], "caution": "Some of these results are doubtful; see the notes after them.", "structure": {"cell": {"a": 4.362, "b": 15.895, "c": 5.716, "beta": 93.58}, "sites": [["Ca", "4e", 0, 0.1854, 0.25], ["La", "4e", 0, 0.4209, 0.25], ["F", "4e", 0, 0.8647, 0.25], ["F", "8f", -0.0005, 0.3005, -0.0089], ["F", "8f", 0.2482, 0.4507, 0.624]], "relaxed_in": "r²SCAN", "starting_structure": "a guess, made by putting other elements into a structure that a learned potential had relaxed, and scaling its cell"}, "values": {"bulk_modulus_GPa": null, "shear_modulus_GPa": null, "young_modulus_GPa": null, "poisson_ratio": null, "elastically_stable": null, "elastic_constants_GPa": null, "density_g_per_cm3": 4.6}, "ground_state": {"method": "r²SCAN", "program": "dft", "energy_above_hull_meV_per_atom": 142, "magnetic_order": "none"}, "notes_on_the_results": {"notes": ["A strain of about 1% moves atoms by up to 0.57 Å, and that cell ends about 14 meV per atom below the relaxed crystal. So the crystal is unstable, or only a small barrier keeps it from a lower structure, and there are no reliable elastic constants. Atoms of the site F1, counting that element's sites in the structure's order, move furthest, one of them roughly along [101], under the strain ε₅ = +1.5%, ε₆ = −1.5% (x along a and y in the plane of a and b).", "A linear fit to the stresses all the same gives, in GPa, C₁₁ = 102, C₁₂ = 54.1, C₁₃ = 61.9, C₂₂ = 125, C₂₃ = 55.5, C₃₃ = 88.3, C₄₄ = −5.9, C₅₅ = 19.0, C₆₆ = −197, C₁₅ = 34.9, C₂₅ = 13.1, C₃₅ = 24.4, C₄₆ = 99.9 (atoms relaxed under strains of about 1%, x along a and y in the plane of a and b). By those the crystal would be mechanically unstable, but such a fit can't show that it is. These numbers may be far off, and don't count as results.", "That fit includes the lower structure's stress, so its numbers aren't this crystal's."]}, "run_times": {"this_property": ["r²SCAN relaxation in a fixed cell for the elastic constants, 8 runs (14 atoms, 108 k-points): from 11 s (5 steps) to 31 s (8 steps) on 16 vCPUs (AMD EPYC), summing to 2.6 min."]}}